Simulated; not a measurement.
{"formula": "Fr3NaLi2(BO3)2", "space_group": "P-1", "property": "relaxed structure and formation energy", "method": {"name": "r²SCAN", "program": "dft", "known_error": "On oxides and halides in our tests, it missed measured formation enthalpies by 0.07 eV per atom and volumes by 1% on average."}, "notes": ["The values with spin–orbit coupling rest on a further run, with no atom moved. All the others leave it out.", "The hull is built from a list of measured and predicted phases of these elements, in the same method. Most of those were relaxed by a learned potential and then loosely by DFT, which in a few left the potential's cell as it was.", "A label such as Fr1 counts that element's sites, in the structure's order.", "Our list of phases has no other structure of this formula, so none was compared.", "Nearly all the compounds of Fr from which the hull is built are copies of like elements' compounds, so a missing competing phase is likelier than usual.", "Francium has no stable isotope, so this crystal is radioactive.", "The gap in r²SCAN is typically 20 to 30% too narrow, by our tests."], "values": {"formation_energy_eV_per_atom": -2.166, "energy_above_hull_meV_per_atom": 0, "band_gap_eV": 3.64, "gap_is_direct": true, "least_direct_gap_eV": 3.64, "density_g_per_cm3": 5.52, "volume_Å3_per_atom": 17.68, "magnetic_order": "none", "formation_energy_with_spin_orbit_eV_per_atom": -2.168, "band_gap_with_spin_orbit_eV": 3.65, "least_direct_gap_with_spin_orbit_eV": 3.65, "dimensions_of_bonding": 3, "is_polar": false, "nearest_neighbours_Å": {"B–O": 1.38, "Li–O": 1.9, "Na–O": 2.34, "Fr–O": 2.98}, "neighbours": {"Fr1": "7 O at 3.03 to 3.42 Å and 2 Li at 3.07 and 3.26 Å [1 more O at 4.06 Å]", "Fr2": "6 O at 2.98 to 3.58 Å [2 more O at 4.01 to 4.05 Å]", "Fr3": "10 O at 2.99 to 3.73 Å and 2 Li at 3.30 and 3.42 Å [1 more O at 3.85 Å]", "Na": "5 O at 2.34 to 2.48 Å", "Li1 and Li2": "4 O at 1.90 to 2.04 Å [LiO₄, with angles of 74 to 141°]", "B1 and B2": "3 O at 1.38 to 1.41 Å", "O1": "1 B at 1.38 Å, 1 Li at 1.98 Å, 1 Na at 2.45 Å and 3 Fr (1 at 3.01, 1 at 3.24 and 1 at 3.46 Å)", "O2": "1 B at 1.38 Å, 1 Li at 1.96 Å, 2 Na at 2.34 and 2.42 Å and 3 Fr (1 at 2.99, 1 at 3.42 and 1 at 3.68 Å)", "O3 and O4": "1 B at 1.40 to 1.41 Å, 2 Li at 1.96 to 2.04 Å and 4 Fr at 3.03 to 3.58 Å", "O5": "1 B at 1.39 Å, 1 Li at 1.90 Å, 1 Na at 2.37 Å and 3 Fr (1 at 2.98, 1 at 3.16 and 1 at 3.61 Å)", "O6": "1 B at 1.38 Å, 1 Li at 1.96 Å, 1 Na at 2.48 Å and 4 Fr at 3.14 to 3.56 Å"}, "shortest_distances_of_other_pairs_Å": {"Li–B": 2.23, "Na–B": 2.73, "Na–Na": 3.05, "Fr–B": 3.26, "Fr–Na": 3.67, "Li–Li": 3.69, "Fr–Fr": 3.73, "Na–Li": 3.92}, "lowest_mixture_of_other_formulas": [{"formula": "FrLi5(BO3)2", "space_group": "C2/c", "share_of_atoms": 0.4, "formation_energy_eV_per_atom": -2.358, "structure_is_by_analogy": true}, {"formula": "Fr3BO3", "space_group": "Pbam", "share_of_atoms": 0.35, "formation_energy_eV_per_atom": -1.956, "structure_is_by_analogy": true}, {"formula": "FrNa2BO3", "space_group": "Pmmn", "share_of_atoms": 0.25, "formation_energy_eV_per_atom": -2.083, "structure_is_by_analogy": true}], "energy_above_that_mixture_meV_per_atom": -18}, "structure": {"cell": {"a": 6.758, "b": 7.441, "c": 10.541, "alpha": 96.89, "beta": 101.1, "gamma": 104.71}, "sites": [["Fr", "2i", 0.151, 0.2685, 0.4257], ["Fr", "2i", 0.2857, 0.7762, 0.3634], ["Fr", "2i", 0.3189, 0.697, 0.0126], ["Na", "2i", 0.1733, 0.1723, 0.0799], ["Li", "2i", 0.2783, 0.399, 0.7441], ["Li", "2i", 0.2991, 0.9083, 0.742], ["B", "2i", 0.1546, 0.1295, 0.8149], ["B", "2i", 0.4674, 0.6871, 0.7268], ["O", "2i", 0.1256, 0.2935, 0.8735], ["O", "2i", 0.1493, 0.9739, 0.8748], ["O", "2i", 0.2055, 0.1242, 0.6915], ["O", "2i", 0.2517, 0.6291, 0.6711], ["O", "2i", 0.4278, 0.1219, 0.2498], ["O", "2i", 0.4325, 0.4449, 0.2348]], "relaxed_in": "r²SCAN", "before_relaxation": {"source": "a guess, made by putting other elements into another crystal's structure, with its cell estimated from like compounds, by learned potentials and a fit to DFT's volumes", "space_group": "P-1", "cell": {"a": 6.842, "b": 7.448, "c": 10.441, "alpha": 96.45, "beta": 101.58, "gamma": 103.97}, "sites": [["Fr", "2i", 0.1496, 0.269, 0.4246], ["Fr", "2i", 0.2775, 0.7737, 0.3687], ["Fr", "2i", 0.3219, 0.6945, 0.0133], ["Na", "2i", 0.174, 0.1728, 0.0809], ["Li", "2i", 0.2787, 0.3981, 0.7403], ["Li", "2i", 0.2988, 0.9073, 0.7343], ["B", "2i", 0.1529, 0.128, 0.812], ["B", "2i", 0.4705, 0.6848, 0.7197], ["O", "2i", 0.1284, 0.2955, 0.8738], ["O", "2i", 0.1497, 0.9692, 0.873], ["O", "2i", 0.1978, 0.123, 0.684], ["O", "2i", 0.2551, 0.6274, 0.6597], ["O", "2i", 0.4261, 0.1225, 0.258], ["O", "2i", 0.4293, 0.4489, 0.2368]]}}, "notes_on_the_results": {"notes": ["DFT reaches this structure both by itself and after a learned potential has taken the relaxation's first steps. No distortion of lower symmetry was looked for, except any that an order of spins or orbitals brings, so the crystal may be unstable against one.", "Through its 5 O, Na shares edges with 1 Na and 2 B, and corners with 5 Li and 1 B. Through its 4 O, Li1 shares edges with 2 B, and corners with 2 Na and 2 Li (Li–O–Li 137 to 140°). Through its 4 O, Li2 shares edges with 2 B, and corners with 3 Na and 2 Li (Li–O–Li 137 to 140°). Through its 3 O, B1 shares edges with 1 Na and 2 Li, and a corner with 1 Na. Through its 3 O, B2 shares edges with 1 Na and 2 Li. That count leaves out Fr.", "The formation energy is relative to bcc Fr (a calculated form, as the solid has never been made), bcc Na, bcc Li, α-rhombohedral B and O₂ molecules.", "The relaxed crystal is itself among the listed phases, one built by analogy with a form of Cs₃NaLi₂B₂O₆.", "No moments survive from a start with parallel spins.", "The band gap is direct, at Γ."]}, "run_times": {"relaxation_and_ground_state": ["The learned potential PET-MAD, first guess at the structure, which DFT may not use (28 atoms): 11 s on 4 vCPUs (AMD EPYC).", "r²SCAN single point, 3 runs (28 atoms): from 36 s (24 k-points, spin-polarised) to 49 s (90 k-points) on 16 vCPUs (Intel Xeon), summing to 2.1 min.", "r²SCAN single point (28 atoms, 18 k-points): 48 s on 4 vCPUs (Intel Xeon).", "r²SCAN relaxation, 2 runs (28 atoms): 52 s (18 k-points, 6 steps) and 2.3 min (24 k-points, 12 steps) on 16 vCPUs (Intel Xeon).", "r²SCAN single point with band energies, 2 runs (28 atoms, 24 k-points): 28 s (bands at 7 k-points) and 49 s (bands at 109 k-points) on 16 vCPUs (Intel Xeon).", "r²SCAN+SOC single point with band energies (28 atoms, 18 k-points, bands at 12 k-points): 6.4 min on 16 vCPUs (Intel Xeon).", "Together these used 3.5 vCPU-hours."]}}